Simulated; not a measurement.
{"material": "amorphous Al₆₅Si₃₅ oxide", "family": "silicate, aluminate and oxynitride glasses", "design": {"Al": 65, "Mg": 0, "Sr": 0, "La": 0, "Y": 0, "Sc": 0, "Ta": 0, "Ti": 0, "nitrogen": 0}, "nominal_atomic_percent": {"Al": 24.3, "Si": 13.08, "O": 62.62}, "method": "One small cell of this glass, which a learned potential quenched from the melt. r²SCAN in the DFT code relaxed the atoms without spin, in a cell whose volume the potential had set, and HSE06 was run on the result. A gap lies between a cell's highest filled and lowest empty levels at Γ, so tail and defect states count. The formation energy is from the elements' crystals and O₂ and N₂ molecules, with no correction. The quench is many orders of magnitude faster than any real melt's, and the glass has no hydrogen or pores, so a deposited film may be denser or lighter. This composition may crystallise or unmix when it is really melted.", "check_against_measurements": "None of these values has been checked against measurements.", "atoms_in_the_cell": {"Al": 20, "O": 52, "Si": 11}, "shows_crystalline_order": false, "formation_energy_ev_per_atom": -3.003, "r2scan_gap_ev": 4.37, "hse06_gap_ev": 5.49, "relaxation": {"converged": true, "steps": 13, "energy_change_ev": -0.158, "largest_force_left_ev_per_angstrom": 0.013}, "structure_from_the_learned_potential": {"cubic_cell_side_angstrom": 10.176, "positions_angstrom": {"Al": [[9.23, 5.81, 4.616], [9.306, 3.232, 0.316], [9.006, 9.893, 3.432], [2.257, 5.339, 0.949], [8.864, 2.545, 7.6], [4.882, 5.926, 5.351], [5.673, 7.914, 8.267], [1.497, 9.706, 4.878], [6.521, 8.833, 1.197], [7.616, 1.164, 5.792], [1.928, 4.9, 3.669], [6.776, 6.543, 2.976], [3.65, 1.097, 10.107], [7.619, 9.893, 8.634], [6.828, 4.008, 4.988], [2.352, 0.413, 7.42], [0.852, 1.235, 2.16], [1.891, 5.377, 6.269], [2.592, 1.991, 4.409], [9.753, 2.75, 4.429]], "O": [[6.377, 9.081, 9.604], [0.545, 9.876, 1.414], [7.568, 10.084, 4.508], [2.779, 6.955, 0.867], [4.904, 7.441, 6.386], [9.525, 1.41, 3.307], [7.223, 8.682, 7.315], [1.758, 6.785, 7.184], [6.018, 5.292, 4.02], [6.445, 7.125, 1.418], [3.121, 4.508, 2.284], [10.139, 2.865, 8.799], [8.256, 6.584, 5.794], [1.038, 9.433, 6.998], [2.4, 1.701, 8.725], [1.595, 8.339, 9.22], [6.591, 2.366, 5.212], [9.297, 1.979, 5.957], [2.062, 4.258, 9.783], [1.301, 3.244, 4.149], [1.786, 3.887, 7.186], [3.144, 2.019, 1.329], [5.891, 4.19, 9.123], [2.84, 8.579, 5.05], [7.721, 1.134, 7.616], [4.23, 7.417, 9.011], [5.126, 9.854, 5.15], [0.897, 5.569, 2.194], [9.066, 9.658, 9.52], [7.686, 2.586, 0.051], [3.494, 9.587, 0.179], [0.395, 2.603, 1.248], [4.047, 2.654, 3.749], [3.84, 9.646, 7.376], [8.031, 4.064, 7.516], [8.599, 4.136, 4.498], [0.741, 5.606, 4.898], [9.741, 7.438, 0.805], [6.974, 6.433, 8.124], [1.924, 0.676, 3.461], [8.636, 6.3, 2.981], [5.227, 1.674, 9.642], [5.783, 9.821, 2.461], [2.212, 1.115, 5.85], [5.84, 4.808, 6.429], [9.537, 7.52, 7.91], [5.442, 3.377, 1.454], [10.169, 9.03, 4.342], [3.222, 5.354, 5.027], [6.333, 7.82, 4.073], [9.046, 4.917, 0.667], [8.272, 9.295, 1.839]], "Si": [[8.13, 7.306, 7.196], [6.66, 4.797, 7.863], [0.936, 7.994, 7.798], [1.614, 3.233, 8.642], [3.081, 8.081, 9.934], [9.588, 6.067, 1.612], [6.094, 2.918, 0.002], [4.115, 8.86, 5.967], [4.013, 3.086, 2.197], [6.121, 9.403, 3.968], [9.544, 9.056, 0.74]]}}, "structure_relaxed_by_dft": {"cubic_cell_side_angstrom": 10.176, "positions_angstrom": {"Al": [[9.262, 5.796, 4.651], [9.298, 3.244, 0.278], [9.011, 9.865, 3.42], [2.299, 5.419, 0.963], [8.84, 2.515, 7.597], [5.022, 6.118, 5.223], [5.672, 7.857, 8.319], [1.586, 9.706, 4.644], [6.5, 8.777, 1.225], [7.626, 1.074, 5.779], [1.97, 4.931, 3.668], [6.766, 6.447, 2.948], [3.634, 1.142, 10.046], [7.606, 9.877, 8.668], [6.837, 3.949, 4.972], [2.258, 0.497, 7.381], [0.811, 1.223, 2.116], [1.986, 5.529, 6.246], [2.618, 1.994, 4.333], [9.782, 2.73, 4.456]], "O": [[6.361, 9.063, 9.634], [0.487, 9.824, 1.485], [7.562, 9.904, 4.534], [2.887, 7.024, 1.033], [4.869, 7.491, 6.513], [9.529, 1.392, 3.327], [7.256, 8.651, 7.359], [1.812, 6.953, 7.125], [6.057, 5.16, 3.927], [6.47, 7.075, 1.42], [3.158, 4.543, 2.274], [10.132, 2.961, 8.748], [8.279, 6.62, 5.801], [0.938, 9.528, 7.265], [2.392, 1.815, 8.665], [1.561, 8.157, 9.366], [6.63, 2.299, 5.192], [9.293, 1.934, 5.964], [2.018, 4.381, 9.77], [1.326, 3.252, 4.122], [1.827, 4.021, 7.157], [3.19, 2.11, 1.241], [5.844, 4.177, 9.044], [2.861, 8.599, 5.06], [7.706, 1.091, 7.606], [4.222, 7.431, 9.089], [5.147, 9.816, 5.248], [0.903, 5.566, 2.191], [9.052, 9.651, 9.556], [7.688, 2.595, 10.121], [3.424, 9.642, 0.169], [0.368, 2.556, 1.18], [4.079, 2.653, 3.691], [3.74, 9.724, 7.413], [7.993, 4.021, 7.454], [8.636, 4.124, 4.546], [0.792, 5.647, 4.89], [9.695, 7.412, 0.824], [6.984, 6.404, 8.136], [1.999, 0.7, 3.319], [8.641, 6.304, 3.025], [5.238, 1.666, 9.603], [5.734, 9.645, 2.548], [2.154, 1.06, 5.734], [5.874, 4.875, 6.347], [9.566, 7.435, 7.958], [5.488, 3.407, 1.402], [0.037, 9.039, 4.315], [3.302, 5.493, 4.98], [6.058, 7.595, 4.17], [8.99, 4.892, 0.731], [8.228, 9.267, 1.861]], "Si": [[8.16, 7.284, 7.236], [6.641, 4.789, 7.804], [0.935, 8.033, 7.893], [1.612, 3.353, 8.61], [3.076, 8.096, 10.016], [9.581, 6.043, 1.645], [6.092, 2.926, 10.112], [4.062, 8.889, 6.07], [4.052, 3.124, 2.15], [6.064, 9.254, 4.055], [9.505, 9.021, 0.775]]}}, "run_times": ["a learned potential's quench at 7 K/ps in LAMMPS, 4 melts to a run, 4 runs (396 to 404 atoms): 3,356 to 3,959 s each on 4 vCPUs (AMD EPYC).", "a learned potential's quench of 6 small cells in LAMMPS (83 atoms): 211 s on 4 vCPUs (AMD EPYC).", "r²SCAN relaxation, 6 runs (80 to 83 atoms): 39 to 115 s each on 16 vCPUs (AMD EPYC, Intel Xeon).", "r²SCAN single point, 6 runs (80 to 83 atoms): 9 to 30 s each on 16 vCPUs (AMD EPYC, Intel Xeon).", "HSE06 single point, 6 runs (80 to 83 atoms): 13 to 26 s each on 16 vCPUs (AMD EPYC, Intel Xeon)."]}